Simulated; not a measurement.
{"material": "P2₁/c Ag₂SiS₃(001) on F-43m HoNiSb(110)", "family": "junctions of semiconductors and insulators", "design": {"substrate": "HoNiSb", "film": "Ag2SiS3", "fit": 1}, "method": "One abrupt interface between two stoichiometric slabs in vacuum, at 0 K, with the film strained to the substrate. Indices are on the axes of each space group's standard setting. Each crystal was relaxed beforehand in r²SCAN+rVV10 in VASP. The learned potential PET-MAD ranked its faces and endings, and with D3 chose the arrangement, and but for magnetic metals and some other magnets set the film's thinning and inner displacements and each slab's far face, which DFT holds as they are. r²SCAN+rVV10 in our DFT code (PAW, 480 eV, dipole correction) relaxed up to 6 Å on each side of the interface, and the same atoms of each slab alone, for up to three pairs of endings. The values are those of the pair with the highest work of separation less the cost of its two cuts, which is the potential's less what the bare slabs gain in DFT. Band edges are those of the unstrained bulk crystals in HSE06, plus any spin–orbit shift from r²SCAN in VASP, lined up by the atoms' potentials in each slab's middle, and followed to the interface along any field there.", "check_against_measurements": {"summary": "The valence offsets were compared with published measurements on 103 pairs, whatever face was measured, and the conduction offsets on 40, many of them derived from measured gaps. They were 0.91 and 0.93 eV off (root mean square). Half of the valence offsets were within 0.38 eV, but 19 missed by over 1 eV, and the worst by 3.9 eV. Sorted afterwards, those with a face that is said to be made neutral by a partly filled plane, or with a warning of a field, did no better than predicting no change, and those with a gap of over 6 eV were about 1.2 eV off. The work and the dipole are unchecked. About a fifth of the library was added after this comparison: most of its magnets, ordered alloys and semimetals, every crystal of over 24 atoms, and those with Pr, Nd or a noble gas.", "properties": {"valence offset": {"bar": "missed, with a mean error in a change of 0.92 eV, against a bar of 0.35 and 1.76 for predicting no change", "least_change_taken_as_resolved": "0.95 eV"}, "conduction offset": {"bar": "missed, with a mean error in a change of 0.70 eV, against a bar of 0.35 and 1.42 for predicting no change", "least_change_taken_as_resolved": "0.95 eV"}}}, "known_limit": "Where our DFT code holds a lanthanide's 4f shell in the core, it uses pslibrary's PAW files with an added f projector. That projector was set by agreement with VASP, so a repeat in VASP isn't wholly independent.", "warnings": ["The 4f electrons of Ho are held in the core, as for a trivalent atom, by pslibrary's PAW files with an added f projector that was set by agreement with VASP.", "Nothing tests how far the two crystals would react in time, or whether this interface could be grown. Other faces, endings or oxygen contents can give very different values."], "caution": "Some of these results are doubtful; see the notes after them.", "substrate": {"formula": "HoNiSb", "space_group": "F-43m", "lattice_lengths_A": [6.273, 6.273, 6.273], "face": "(110)", "cells_in_the_ending": 1, "outer_planes_before_relaxing": "HoNiSb, HoNiSb at 2.2 Å", "on_the_relaxed_bare_face": "each element's outermost atom lies at a depth of 0.0 Å for Sb, 0.1 Å for Ho and 0.3 Å for Ni", "hse06_gap_eV": 0.41, "r2scan_rvv10_gap_without_spin_orbit_coupling_eV": 0.39, "spin_orbit_coupling_included": true, "bare_ionisation_energy_eV": 3.89, "bare_electron_affinity_eV": 3.48}, "film": {"formula": "Ag2SiS3", "space_group": "P2_1/c", "lattice_lengths_A": [6.587, 6.612, 13.043], "face": "(001)", "cells_in_the_ending": 1, "outer_planes_before_relaxing": "Ag, S₂ at 1.1 Å, Ag at 1.6 Å, Si₂S at 2.8 Å (the cut goes through a plane of Ag₂, and leaves it partly filled, with Ag)", "on_the_relaxed_bare_face": "each element's outermost atom lies at a depth of 0.0 Å for Ag, 0.1 Å for S and 2.0 Å for Si", "note": "The lattice lengths are the unstrained crystal's, and the bare levels the strained film's.", "hse06_gap_eV": 2.51, "r2scan_rvv10_gap_without_spin_orbit_coupling_eV": 1.82, "spin_orbit_coupling_included": true, "bare_ionisation_energy_eV": 6.12, "bare_electron_affinity_eV": 3.61}, "fit": "2 cells of Ag₂SiS₃(001) on 3 of HoNiSb(110), with [100] along [001], in 83.5 Å² and 186 atoms; the film is strained by +0.6% and −4.8% in the plane and +2.8% along its normal", "values": {"valence_offset_eV": -1.98, "conduction_offset_eV": 0.12, "work_of_separation_J_per_m2": 1.29, "shortest_distance_across_A": 2.27, "interface_dipole_eV": 0.25, "alignment": "between types I and II, as the two conduction edges are nearly level"}, "standard_errors": {"valence_offset_eV": 0.14, "conduction_offset_eV": 0.14, "interface_dipole_eV": 0.19, "shortest_distance_across_A": 0.04}, "definitions": {"valence_offset_eV": "The film's valence edge less the substrate's.", "conduction_offset_eV": "The film's conduction edge less the substrate's.", "work_of_separation_J_per_m2": "The energy to part the interface into two relaxed slabs, with the film still strained.", "shortest_distance_across_A": "The shortest distance between an atom of the substrate and one of the film.", "interface_dipole_eV": "How far joining raises the film's levels against the substrate's, from where a common vacuum level puts them.", "standard_errors": "Rough allowances for tied endings, a field in a slab, charge in r²SCAN's bands or a semimetal's gap on the k-mesh. They aren't statistical, and leave out the method's own error."}, "search": ["the learned potential PET-MAD, with D3's dispersion, relaxed 32 placings of 2 pairs of endings, and has a work of separation of 1.34 J/m² for this one", "HoNiSb ends, before relaxing and in one cell of its face, in HoNiSb, HoNiSb at 2.2 Å", "Ag₂SiS₃ ends, before relaxing and in one cell of its face, in Ag, S₂ at 1.1 Å, Ag at 1.6 Å, Si₂S at 2.8 Å (the cut goes through a plane of Ag₂, and leaves it partly filled, with Ag)", "the potential has no spin, and was given Y in place of Ho"], "other_endings": ["in the same DFT with Ag₂SiS₃ ending in Ag, S₂ at 1.2 Å, Ag at 1.7 Å, Si₂S at 2.8 Å (the cut goes through a plane of Ag₂, and leaves it partly filled, with Ag), which ranks 0.02 J/m² behind: valence offset −2.26 eV, conduction offset −0.17 eV, dipole −0.13 eV and work of separation 1.29 J/m², with a bare ionisation energy of 6.03 eV for Ag₂SiS₃ and S–Ni nearest across (its joined cell's furthest atom, of S, moved 2.30 Å; less sure, for charge in r²SCAN's own bands and a rearranged joined cell)", "another pair of endings ties with the first, in this ranking or in the potential's alone, so its values could have come first"], "bonding": "shortest distance across 2.27 Å (S–Ni, the film's atom first); contacts within 1.17 times their covalent radii and 0.7 Å of both atoms' shortest: S–Ni 1.2 per nm² at 2.27 Å, Ag–Ni 3.6 per nm² at 2.51–2.77 Å, Ag–Sb 7.2 per nm² at 2.72–2.82 Å, S–Ho 6.0 per nm² at 2.79–3.23 Å, Ag–Ho 3.6 per nm² at 3.29–3.49 Å", "structure": {"cell_A": [[0.0, 6.273, 0.0], [-13.307, 0.0, 0.0], [0.0, 0.0, 57.6]], "symbols": "Ho Ni Sb Ho Ni Sb Ho Ni Sb Ho Ni Sb Ho Ni Sb Ho Ni Sb Ho Ni Sb Ho Ni Sb Ho Ni Sb Ho Ni Sb Ho Ni Sb Ho Ni Sb Ho Ni Sb Ho Ni Sb Ho Ni Sb Ho Ni Sb Ho Ni Sb Ho Ni Sb Ho Ni Sb Ho Ni Sb Ho Ni Sb Ho Ni Sb Ho Ni Sb Ho Ni Sb Ho Ni Sb Ho Ni Sb Ho Ni Sb Ho Ni Sb Ho Ni Sb Ho Ni Sb Ag S S Ag S Si Si S Ag S S Ag Ag S S Ag S Si Si S Ag S S Ag Ag S S Ag S Si Si S Ag S S Ag Ag S S Ag S Si Si S Ag S S Ag Ag S S Ag S Si Si S Ag S S Ag Ag S S Ag S Si Si S Ag S S Ag Ag S S Ag S Si Si S Ag S S Ag Ag S S Ag S Si Si S Ag S S Ag", "substrate_atoms": 90, "positions_from_the_learned_potential_A": [[-6.66, 3.19, 6.79], [-8.87, 1.5, 6.98], [-6.65, 0.06, 6.73], [-8.87, 6.27, 9.05], [-6.65, 4.68, 9.04], [-8.87, 3.15, 9.02], [-6.65, 3.14, 11.28], [-8.87, 1.57, 11.28], [-6.65, 0.0, 11.28], [-8.87, 0.0, 13.5], [-6.65, 4.7, 13.5], [-8.87, 3.14, 13.5], [-6.65, 3.14, 15.72], [-8.87, 1.57, 15.72], [-6.65, 0.0, 15.72], [-8.87, 0.0, 17.94], [-6.65, 4.7, 17.94], [-8.87, 3.14, 17.94], [-6.65, 3.14, 20.15], [-8.87, 1.57, 20.15], [-6.65, 0.0, 20.15], [-8.87, 6.27, 22.43], [-6.66, 4.71, 22.37], [-8.88, 3.12, 22.36], [-6.67, 3.16, 24.55], [-8.87, 1.55, 24.67], [-6.62, 0.07, 24.73], [-8.89, 0.16, 27.12], [-6.63, 4.72, 26.68], [-8.9, 3.31, 26.71], [-2.22, 3.19, 6.79], [-4.44, 1.5, 6.98], [-2.22, 0.06, 6.73], [-4.44, 6.27, 9.05], [-2.22, 4.68, 9.04], [-4.44, 3.15, 9.02], [-2.22, 3.14, 11.28], [-4.44, 1.57, 11.28], [-2.22, 0.0, 11.28], [-4.44, 0.0, 13.5], [-2.22, 4.7, 13.5], [-4.44, 3.14, 13.5], [-2.22, 3.14, 15.72], [-4.44, 1.57, 15.72], [-2.22, 0.0, 15.72], [-4.44, 0.0, 17.94], [-2.22, 4.7, 17.94], [-4.44, 3.14, 17.94], [-2.22, 3.14, 20.15], [-4.44, 1.57, 20.15], [-2.22, 0.0, 20.15], [-4.44, 6.25, 22.4], [-2.21, 4.71, 22.36], [-4.44, 3.11, 22.37], [-2.2, 3.15, 24.53], [-4.42, 1.53, 24.63], [-2.22, 0.06, 24.65], [-4.27, 0.05, 27.22], [-2.21, 4.75, 26.61], [-4.45, 3.17, 26.63], [-11.09, 3.19, 6.79], [-0.0, 1.5, 6.98], [-11.09, 0.06, 6.73], [-13.31, 6.27, 9.05], [-11.09, 4.68, 9.04], [-0.0, 3.15, 9.02], [-11.09, 3.14, 11.28], [0.0, 1.57, 11.28], [-11.09, 0.0, 11.28], [-13.31, 0.0, 13.5], [-11.09, 4.7, 13.5], [0.0, 3.14, 13.5], [-11.09, 3.14, 15.72], [0.0, 1.57, 15.72], [-11.09, 0.0, 15.72], [0.0, 0.0, 17.94], [-11.09, 4.7, 17.94], [-13.31, 3.14, 17.94], [-11.09, 3.14, 20.15], [-13.31, 1.57, 20.15], [-11.09, 0.0, 20.15], [-13.29, 6.27, 22.41], [-11.09, 4.71, 22.38], [-13.3, 3.12, 22.36], [-11.09, 3.15, 24.57], [-0.0, 1.53, 24.68], [-11.11, 0.03, 24.73], [-0.13, 0.14, 27.21], [-11.12, 4.75, 26.85], [-13.27, 3.24, 26.72], [-10.01, 0.8, 50.87], [-11.53, 2.67, 50.68], [-8.27, 5.47, 50.74], [-9.27, 3.37, 49.86], [-12.01, 5.9, 49.08], [-12.13, 1.79, 48.87], [-7.51, 6.07, 48.88], [-7.61, 1.93, 48.56], [-10.56, 4.7, 47.44], [-11.19, 2.32, 47.08], [-8.13, 5.12, 47.11], [-9.58, 0.73, 45.93], [-12.9, 3.79, 45.81], [-11.46, 5.66, 44.69], [-7.84, 2.17, 44.66], [-7.22, 6.08, 44.19], [-10.96, 2.56, 43.22], [-10.85, 4.7, 42.93], [-8.82, 2.72, 42.89], [-8.71, 4.86, 42.6], [-12.46, 1.35, 41.63], [-11.83, 5.25, 41.17], [-8.22, 1.76, 41.13], [-6.78, 3.65, 40.01], [-10.1, 0.42, 39.89], [-11.55, 2.3, 38.78], [-8.51, 5.08, 38.73], [-9.14, 2.72, 38.24], [-12.04, 5.48, 37.29], [-12.14, 1.34, 37.01], [-7.53, 5.62, 36.96], [-7.63, 1.49, 36.68], [-10.53, 4.24, 35.73], [-11.17, 1.88, 35.24], [-8.13, 4.67, 35.19], [-9.58, 0.27, 34.08], [-12.9, 3.32, 33.96], [-11.38, 5.63, 32.41], [-8.11, 1.93, 32.87], [-7.24, 5.79, 32.59], [-11.1, 2.61, 30.8], [-10.67, 4.76, 30.68], [-8.93, 2.46, 31.04], [-8.51, 4.52, 30.61], [-11.08, 2.4, 28.24], [-11.2, 5.83, 28.82], [-8.1, 1.16, 29.59], [-6.59, 2.66, 28.27], [-3.35, 0.8, 50.87], [-4.88, 2.67, 50.68], [-1.61, 5.47, 50.74], [-2.61, 3.37, 49.86], [-5.36, 5.9, 49.08], [-5.48, 1.79, 48.87], [-0.86, 6.07, 48.88], [-0.96, 1.93, 48.56], [-3.91, 4.7, 47.44], [-4.53, 2.32, 47.08], [-1.48, 5.12, 47.11], [-2.93, 0.73, 45.93], [-6.24, 3.79, 45.81], [-4.81, 5.66, 44.69], [-1.19, 2.17, 44.66], [-0.57, 6.08, 44.19], [-4.31, 2.56, 43.22], [-4.2, 4.7, 42.93], [-2.16, 2.72, 42.89], [-2.06, 4.86, 42.6], [-5.8, 1.35, 41.63], [-5.18, 5.25, 41.17], [-1.56, 1.76, 41.13], [-0.12, 3.65, 40.01], [-3.45, 0.42, 39.89], [-4.89, 2.3, 38.78], [-1.85, 5.08, 38.73], [-2.49, 2.72, 38.24], [-5.39, 5.48, 37.29], [-5.49, 1.34, 37.01], [-0.88, 5.62, 36.96], [-0.98, 1.49, 36.68], [-3.88, 4.24, 35.73], [-4.51, 1.88, 35.24], [-1.47, 4.67, 35.19], [-2.93, 0.27, 34.08], [-6.24, 3.32, 33.96], [-4.76, 5.27, 32.82], [-1.08, 1.51, 32.73], [-0.54, 5.35, 32.27], [-4.33, 2.17, 31.64], [-4.16, 4.25, 31.1], [-2.24, 1.95, 31.09], [-2.0, 4.09, 30.66], [-5.8, 0.81, 30.33], [-5.27, 4.85, 29.42], [-2.09, 0.67, 29.36], [-2.24, 2.87, 28.23]], "relaxed_positions_A": [[-6.66, 3.19, 6.79], [-8.87, 1.5, 6.98], [-6.65, 0.06, 6.73], [-8.87, 6.27, 9.05], [-6.65, 4.68, 9.04], [-8.87, 3.15, 9.02], [-6.65, 3.14, 11.28], [-8.87, 1.57, 11.28], [-6.65, 0.0, 11.28], [-8.87, 0.0, 13.5], [-6.65, 4.7, 13.5], [-8.87, 3.14, 13.5], [-6.65, 3.14, 15.72], [-8.87, 1.57, 15.72], [-6.65, 0.0, 15.72], [-8.87, 0.0, 17.94], [-6.65, 4.7, 17.94], [-8.87, 3.14, 17.94], [-6.65, 3.14, 20.15], [-8.87, 1.57, 20.15], [-6.65, 0.0, 20.15], [-8.87, 6.28, 22.41], [-6.66, 4.72, 22.36], [-8.88, 3.14, 22.35], [-6.68, 3.17, 24.54], [-8.87, 1.56, 24.61], [-6.64, 0.07, 24.69], [-8.95, 0.17, 27.04], [-6.65, 4.76, 26.65], [-8.92, 3.35, 26.66], [-2.22, 3.19, 6.79], [-4.44, 1.5, 6.98], [-2.22, 0.06, 6.73], [-4.44, 6.27, 9.05], [-2.22, 4.68, 9.04], [-4.44, 3.15, 9.02], [-2.22, 3.14, 11.28], [-4.44, 1.57, 11.28], [-2.22, 0.0, 11.28], [-4.44, 0.0, 13.5], [-2.22, 4.7, 13.5], [-4.44, 3.14, 13.5], [-2.22, 3.14, 15.72], [-4.44, 1.57, 15.72], [-2.22, 0.0, 15.72], [-4.44, 0.0, 17.94], [-2.22, 4.7, 17.94], [-4.44, 3.14, 17.94], [-2.22, 3.14, 20.15], [-4.44, 1.57, 20.15], [-2.22, 0.0, 20.15], [-4.45, 6.26, 22.38], [-2.21, 4.72, 22.35], [-4.44, 3.12, 22.36], [-2.2, 3.15, 24.53], [-4.43, 1.53, 24.58], [-2.22, 0.06, 24.61], [-4.33, 0.05, 27.07], [-2.2, 4.76, 26.57], [-4.45, 3.17, 26.61], [-11.09, 3.19, 6.79], [-0.0, 1.5, 6.98], [-11.09, 0.06, 6.73], [-13.31, 6.27, 9.05], [-11.09, 4.68, 9.04], [-0.0, 3.15, 9.02], [-11.09, 3.14, 11.28], [0.0, 1.57, 11.28], [-11.09, 0.0, 11.28], [-13.31, 0.0, 13.5], [-11.09, 4.7, 13.5], [0.0, 3.14, 13.5], [-11.09, 3.14, 15.72], [0.0, 1.57, 15.72], [-11.09, 0.0, 15.72], [0.0, 0.0, 17.94], [-11.09, 4.7, 17.94], [-13.31, 3.14, 17.94], [-11.09, 3.14, 20.15], [-13.31, 1.57, 20.15], [-11.09, 0.0, 20.15], [-13.3, 6.28, 22.39], [-11.09, 4.72, 22.37], [-13.3, 3.14, 22.35], [-11.09, 3.17, 24.55], [-0.01, 1.55, 24.61], [-11.11, 0.05, 24.68], [-0.06, 0.15, 27.08], [-11.12, 4.82, 26.78], [-13.26, 3.28, 26.67], [-9.99, 0.8, 50.77], [-11.51, 2.67, 50.58], [-8.25, 5.47, 50.64], [-9.25, 3.38, 49.76], [-11.99, 5.9, 48.97], [-12.11, 1.8, 48.77], [-7.49, 6.07, 48.78], [-7.59, 1.94, 48.46], [-10.54, 4.71, 47.33], [-11.17, 2.33, 46.97], [-8.11, 5.12, 47.01], [-9.56, 0.74, 45.83], [-12.88, 3.79, 45.71], [-11.44, 5.67, 44.59], [-7.82, 2.18, 44.55], [-7.2, 6.09, 44.08], [-10.94, 2.57, 43.12], [-10.84, 4.71, 42.83], [-8.8, 2.73, 42.78], [-8.69, 4.87, 42.5], [-12.44, 1.36, 41.53], [-11.81, 5.26, 41.06], [-8.2, 1.77, 41.02], [-6.76, 3.66, 39.91], [-10.08, 0.42, 39.79], [-11.53, 2.3, 38.67], [-8.49, 5.08, 38.63], [-9.12, 2.73, 38.14], [-12.02, 5.48, 37.19], [-12.12, 1.35, 36.9], [-7.51, 5.63, 36.86], [-7.61, 1.5, 36.57], [-10.51, 4.25, 35.62], [-11.15, 1.89, 35.13], [-8.11, 4.68, 35.09], [-9.56, 0.27, 33.97], [-12.88, 3.33, 33.86], [-11.38, 5.44, 32.48], [-8.09, 1.92, 32.82], [-7.2, 5.81, 32.4], [-11.09, 2.54, 30.72], [-10.69, 4.7, 30.64], [-8.93, 2.42, 30.96], [-8.52, 4.49, 30.59], [-11.11, 2.39, 28.13], [-11.23, 5.79, 28.83], [-8.12, 1.1, 29.53], [-6.63, 2.6, 28.14], [-3.34, 0.8, 50.77], [-4.86, 2.67, 50.58], [-1.59, 5.47, 50.64], [-2.59, 3.38, 49.76], [-5.34, 5.9, 48.97], [-5.46, 1.8, 48.77], [-0.84, 6.07, 48.78], [-0.94, 1.94, 48.46], [-3.89, 4.71, 47.33], [-4.52, 2.33, 46.97], [-1.46, 5.12, 47.01], [-2.91, 0.74, 45.83], [-6.22, 3.79, 45.71], [-4.79, 5.67, 44.59], [-1.17, 2.18, 44.55], [-0.55, 6.09, 44.08], [-4.29, 2.57, 43.12], [-4.18, 4.71, 42.83], [-2.14, 2.73, 42.78], [-2.04, 4.87, 42.5], [-5.78, 1.36, 41.53], [-5.16, 5.26, 41.06], [-1.54, 1.77, 41.02], [-0.11, 3.66, 39.91], [-3.43, 0.42, 39.79], [-4.87, 2.3, 38.67], [-1.83, 5.08, 38.63], [-2.47, 2.73, 38.14], [-5.37, 5.48, 37.19], [-5.47, 1.35, 36.9], [-0.86, 5.63, 36.86], [-0.96, 1.5, 36.57], [-3.86, 4.25, 35.62], [-4.5, 1.89, 35.13], [-1.45, 4.68, 35.09], [-2.91, 0.27, 33.97], [-6.22, 3.33, 33.86], [-4.74, 5.24, 32.78], [-1.06, 1.49, 32.67], [-0.5, 5.37, 32.03], [-4.31, 2.15, 31.56], [-4.14, 4.25, 31.02], [-2.21, 1.92, 30.99], [-1.99, 4.06, 30.55], [-5.76, 0.87, 30.16], [-5.28, 4.87, 29.37], [-2.05, 0.62, 29.29], [-2.22, 2.8, 28.12]], "largest_force_eV_per_A": 0.028}, "notes_on_the_results": {"warnings": ["Ag₂SiS₃'s bare levels, and so the dipole, are those of its partly filled plane, and may be far from a real surface's. So may the line-up, where the crystals hardly bond.", "The joined cell has rearranged, moving an atom of Ag in Ag₂SiS₃ by 2.5 Å, and another search could end elsewhere."]}, "run_times": ["structure search with the learned potential PET-MAD and D3 (186 atoms): 542 s on 16 vCPUs (AMD EPYC).", "r²SCAN+rVV10 potentials and edges of a bulk crystal in our DFT code, 2 runs (3 to 24 atoms): 6 to 13 s each on 16 vCPUs (AMD EPYC).", "HSE06 band edges of a bulk crystal in our DFT code (3 atoms): 23 s on 16 vCPUs (AMD EPYC).", "HSE06 band edges of a bulk crystal in our DFT code (24 atoms): 30 s on 60 vCPUs (AMD EPYC).", "r²SCAN+rVV10 relaxation of a slab in our DFT code, 5 runs (90 to 186 atoms): 94 to 1,737 s each on 16 vCPUs (AMD EPYC).", "r²SCAN+rVV10 single point of a slab in our DFT code, 5 runs (90 to 186 atoms): 54 to 564 s each on 16 vCPUs (AMD EPYC, Intel Xeon)."]}